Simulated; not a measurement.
{"series": "Ordered monolayers: R = undecyl; bare Rh(111); 4.60 molecules per nm²", "what_changes": "the head", "about": "These values are gathered from the members' own records, and the series may have further members that aren't given here. A pair of members is compared in the methods that have both. The methods disagree on it if two put it in opposite orders, each by more than any stated margin, and it's otherwise too close to tell if one is within that margin. Signs are counted likewise. A percentage is null where the mean size is within the margin. Agreement between methods doesn't show that they're right.", "quantities": [{"quantity": "the energy of the equation, per molecule, in eV", "methods_and_checks": ["Plane-wave PAW DFT in VASP 6.6.1, at 0 K with no vibrations. rev-vdW-DF2 relaxed the structures, and r²SCAN+rVV10, optB88-vdW and BEEF-vdW are single points on those. These calculations missed our marks against measured monolayers, as their changes of work function are off by 69 to 87%, mostly too negative, and their energies are unchecked. A second, harder search of 55 random layers found a packing over 0.1 eV lower for 3 of them, by up to 0.3 eV (16%). It moved their changes of work function, which depend strongly on the packing, by about 0.14 eV (12%) on average, and by up to 1.6 eV."], "members": [{"member": "R–COOH → RCOO* + ½ H₂", "rev-vdW-DF2": -1.68, "r²SCAN+rVV10": -1.89, "optB88-vdW": -2.15, "BEEF-vdW": -1.21}, {"member": "R–PO(OH)₂ → RPO₃H* + ½ H₂", "rev-vdW-DF2": -2.33, "r²SCAN+rVV10": -2.6, "optB88-vdW": -2.83, "BEEF-vdW": -1.68}, {"member": "R–SH → RS* + ½ H₂", "rev-vdW-DF2": -2.83, "r²SCAN+rVV10": -3.03, "optB88-vdW": -3.14, "BEEF-vdW": -2.18}], "agreement": {"margin": 0.1, "all methods": {"on_each_member's_sign": {"agree": 3, "disagree": 0}, "on_each_pair's_order": {"agree": 3, "disagree": 0}}, "r²SCAN+rVV10 against rev-vdW-DF2": {"on_each_member's_sign": {"agree": 3, "disagree": 0}, "on_each_pair's_order": {"agree": 3, "disagree": 0}, "mean_difference": -0.227, "mean_absolute_difference_as_percent_of_the_mean_size": 9.9, "mean_absolute_difference_in_changes_between_members_as_percent_of_their_mean_size": 6.1}, "optB88-vdW against rev-vdW-DF2": {"on_each_member's_sign": {"agree": 3, "disagree": 0}, "on_each_pair's_order": {"agree": 3, "disagree": 0}, "mean_difference": -0.427, "mean_absolute_difference_as_percent_of_the_mean_size": 18.7, "mean_absolute_difference_in_changes_between_members_as_percent_of_their_mean_size": 16.5}, "BEEF-vdW against rev-vdW-DF2": {"on_each_member's_sign": {"agree": 3, "disagree": 0}, "on_each_pair's_order": {"agree": 3, "disagree": 0}, "mean_difference": 0.59, "mean_absolute_difference_as_percent_of_the_mean_size": 25.9, "mean_absolute_difference_in_changes_between_members_as_percent_of_their_mean_size": 15.7}}}, {"quantity": "the change of work function, in eV", "methods_and_checks": ["Plane-wave PAW DFT in VASP 6.6.1, at 0 K with no vibrations. rev-vdW-DF2 relaxed the structures, and r²SCAN+rVV10, optB88-vdW and BEEF-vdW are single points on those. These calculations missed our marks against measured monolayers, as their changes of work function are off by 69 to 87%, mostly too negative, and their energies are unchecked. A second, harder search of 55 random layers found a packing over 0.1 eV lower for 3 of them, by up to 0.3 eV (16%). It moved their changes of work function, which depend strongly on the packing, by about 0.14 eV (12%) on average, and by up to 1.6 eV."], "members": [{"member": "R–COOH → RCOO* + ½ H₂", "rev-vdW-DF2": -1.55, "r²SCAN+rVV10": -1.48, "optB88-vdW": -1.5, "BEEF-vdW": -1.32}, {"member": "R–PO(OH)₂ → RPO₃H* + ½ H₂", "rev-vdW-DF2": -1.55, "r²SCAN+rVV10": -1.46, "optB88-vdW": -1.5, "BEEF-vdW": -1.32}, {"member": "R–SH → RS* + ½ H₂", "rev-vdW-DF2": -1.73, "r²SCAN+rVV10": -1.67, "optB88-vdW": -1.69, "BEEF-vdW": -1.54}], "agreement": {"margin": 0.3, "all methods": {"on_each_member's_sign": {"agree": 3, "disagree": 0}, "on_each_pair's_order": {"agree": 0, "disagree": 0, "too_close_to_tell": 3}}, "r²SCAN+rVV10 against rev-vdW-DF2": {"on_each_member's_sign": {"agree": 3, "disagree": 0}, "on_each_pair's_order": {"agree": 0, "disagree": 0, "too_close_to_tell": 3}, "mean_difference": 0.0733, "mean_absolute_difference_as_percent_of_the_mean_size": 4.6, "mean_absolute_difference_in_changes_between_members_as_percent_of_their_mean_size": null}, "optB88-vdW against rev-vdW-DF2": {"on_each_member's_sign": {"agree": 3, "disagree": 0}, "on_each_pair's_order": {"agree": 0, "disagree": 0, "too_close_to_tell": 3}, "mean_difference": 0.0467, "mean_absolute_difference_as_percent_of_the_mean_size": 2.9, "mean_absolute_difference_in_changes_between_members_as_percent_of_their_mean_size": null}, "BEEF-vdW against rev-vdW-DF2": {"on_each_member's_sign": {"agree": 3, "disagree": 0}, "on_each_pair's_order": {"agree": 0, "disagree": 0, "too_close_to_tell": 3}, "mean_difference": 0.217, "mean_absolute_difference_as_percent_of_the_mean_size": 13.5, "mean_absolute_difference_in_changes_between_members_as_percent_of_their_mean_size": null}}}]}